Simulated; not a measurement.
{"material": "Fm-3m Ni(110) on F-43m GaSb(110)", "family": "metals on semiconductors and insulators", "design": {"substrate": "GaSb", "film": "Ni", "fit": 1}, "method": "One abrupt interface between two stoichiometric slabs in vacuum, at 0 K, with the film strained to the substrate. Indices are on the axes of each space group's standard setting. Each crystal was relaxed beforehand in r²SCAN+rVV10 in VASP. The learned potential PET-MAD ranked its faces and endings, and with D3 chose the arrangement, and but for magnetic metals and some other magnets set the film's thinning and inner displacements and each slab's far face, which DFT holds as they are. r²SCAN+rVV10 in our DFT code (PAW, 480 eV, dipole correction) relaxed up to 6 Å on each side of the interface, and the same atoms of each slab alone, for up to three pairs of endings. The values are those of the pair with the highest work of separation less the cost of its two cuts, which is the potential's less what the bare slabs gain in DFT. Band edges are those of the unstrained bulk crystals in HSE06, plus any spin–orbit shift from r²SCAN in VASP, lined up by the atoms' potentials in each slab's middle, and followed to the interface along any field there.", "check_against_measurements": {"summary": "The barriers were compared with published measurements on 249 pairs, whatever face was measured and with a pair's two barriers related by its measured gap, and were 0.45 eV off for electrons and 0.53 for holes (root mean square), with the largest misses on wide gaps. Their differences between two substrates under one metal beat predicting none, though for electrons only narrowly without the gaps of over 5 eV, but those between two metals on one substrate didn't: they were 0.44 eV off against 0.38, though 70% of those measured at 0.2 eV or more had the right sign. The works were compared with those of 62 pairs, mostly from liquid drops on ceramics or glass and then raised by 28% (the median by which the solid metals' calculated surface energies exceed their liquids' measured surface tensions), and were 0.76 J/m² too high on average, most of all on nitrides, SiC and diamond, and their differences were worse than predicting none (1.04 against 0.54 J/m²). The dipole is unchecked. Where two metals' barriers were calculated to differ by 0.65 eV or more, the measured difference was typically a third of that, so a ranking of metals is the calculation's, and may not hold in real contacts. The 25 electron barriers that were calculated at 0.6 eV or less, with 1.5 eV or more for holes, were 0.5 eV too low on average. About a fifth of the library was added after this comparison: most of its magnets, ordered alloys and semimetals, every crystal of over 24 atoms, and those with Pr, Nd or a noble gas. Eleven electron barriers with those metals, seven of them Cr's, were then 0.77 eV off, or 0.43 without Cr on BN, which was 2.2 eV too low. Three more were stopped unfinished.", "properties": {"electron barrier": {"bar": "missed, with an error in a change of substrate of 0.63 eV, against a bar of 0.40 and 1.31 for predicting no change", "least_change_taken_as_resolved": "0.65 eV"}, "hole barrier": {"bar": "missed, with an error in a change of substrate of 0.80 eV, against a bar of 0.40 and 1.71 for predicting no change", "least_change_taken_as_resolved": "0.8 eV"}}, "failed": {"a barrier's change between two metals on one substrate": "an error of 0.44 eV, against a bar of 0.40 and 0.38 for predicting no change", "work of separation": "an error in a change of 1.04 J/m², against a bar of 0.45 and 0.54 for predicting no change"}}, "known_limit": "Against measurements of liquid metals on crystals with a gap, this method's works of separation did worse than predicting no change. They are those of ideal, clean faces, and can be many times the measured ones, above all on diamond, SiC and nitrides. Our DFT code often warns that a k-mesh, which is shifted off Γ, lacks the crystal's symmetry. For 107 bulk crystals with that warning, the HSE06 gaps were within 0.1 eV of VASP's. Its effect on the slabs is untested.", "warnings": ["Nothing tests how far the two crystals would react in time, or whether this interface could be grown. Other faces, endings or oxygen contents can give very different values."], "substrate": {"formula": "GaSb", "space_group": "F-43m", "lattice_lengths_A": [6.11, 6.11, 6.11], "face": "(110)", "cells_in_the_ending": 1, "outer_planes_before_relaxing": "GaSb, GaSb at 2.2 Å", "on_the_relaxed_bare_face": "each element's outermost atom lies at a depth of 0.0 Å for Sb and 0.8 Å for Ga", "hse06_gap_eV": 0.61, "r2scan_rvv10_gap_without_spin_orbit_coupling_eV": 0.49, "spin_orbit_coupling_included": true, "bare_ionisation_energy_eV": 4.56, "bare_electron_affinity_eV": 3.95}, "film": {"formula": "Ni", "space_group": "Fm-3m", "lattice_lengths_A": [3.469, 3.469, 3.469], "face": "(110)", "cells_in_the_ending": 1, "outer_planes_before_relaxing": "Ni, Ni at 1.2 Å, Ni at 2.5 Å", "note": "The lattice lengths are the unstrained crystal's, and the bare levels the strained film's.", "bare_work_function_eV": 4.34}, "fit": "3 cells of Ni(110) on 1 of GaSb(110), with [1-1-2] along [1-10], in 26.4 Å² and 52 atoms; the film is strained by +1.7% and +1.7% in the plane and −1.8% along its normal", "values": {"electron_barrier_eV": 0.46, "hole_barrier_eV": 0.16, "work_of_separation_J_per_m2": 2.95, "shortest_distance_across_A": 2.4, "interface_dipole_eV": -0.06}, "standard_errors": {}, "definitions": {"electron_barrier_eV": "The substrate's conduction edge less the Fermi level.", "hole_barrier_eV": "The Fermi level less the substrate's valence edge.", "work_of_separation_J_per_m2": "The energy to part the interface into two relaxed slabs, with the film still strained.", "shortest_distance_across_A": "The shortest distance between an atom of the substrate and one of the film.", "interface_dipole_eV": "How far joining raises the film's levels against the substrate's, from where a common vacuum level puts them."}, "search": ["the learned potential PET-MAD, with D3's dispersion, relaxed 32 placings, and has a work of separation of 3.49 J/m² for this one", "GaSb ends, before relaxing and in one cell of its face, in GaSb, GaSb at 2.2 Å", "in the search, ferromagnetic Ni kept its bulk's structure throughout"], "other_endings": [], "bonding": "shortest distance across 2.40 Å (Ni–Ga, the film's atom first); contacts within 1.17 times their covalent radii and 0.7 Å of both atoms' shortest: Ni–Ga 18.9 per nm² at 2.40–2.53 Å, Ni–Sb 18.9 per nm² at 2.51–2.66 Å", "structure": {"cell_A": [[4.32, 0.0, 0.0], [0.0, 6.11, 0.0], [0.0, 0.0, 48.0]], "symbols": "Ga Sb Ga Sb Ga Sb Ga Sb Ga Sb Ga Sb Ga Sb Ga Sb Ga Sb Ga Sb Ga Sb Ni Ni Ni Ni Ni Ni Ni Ni Ni Ni Ni Ni Ni Ni Ni Ni Ni Ni Ni Ni Ni Ni Ni Ni Ni Ni Ni Ni Ni Ni", "substrate_atoms": 22, "positions_from_the_learned_potential_A": [[4.31, 0.46, 7.67], [2.15, 1.74, 6.89], [2.16, 3.03, 9.22], [0.0, 4.57, 9.35], [0.0, 0.01, 11.5], [2.16, 1.55, 11.46], [2.16, 3.05, 13.64], [0.0, 4.58, 13.64], [0.0, 0.0, 15.8], [2.16, 1.53, 15.8], [2.16, 3.05, 17.96], [0.0, 4.58, 17.96], [0.0, 0.0, 20.12], [2.16, 1.53, 20.12], [2.16, 3.05, 22.28], [0.0, 4.58, 22.28], [4.32, 6.11, 24.44], [2.16, 1.51, 24.43], [2.15, 3.09, 26.53], [4.31, 4.61, 26.63], [0.33, 5.54, 29.1], [1.97, 1.79, 28.88], [3.31, 3.67, 41.11], [1.15, 3.67, 39.91], [3.31, 3.67, 38.71], [4.03, 1.63, 37.5], [3.31, 3.67, 36.3], [1.15, 3.67, 35.09], [3.31, 3.67, 33.89], [1.15, 3.67, 32.69], [3.31, 3.67, 31.48], [1.15, 3.67, 30.28], [0.43, 5.7, 41.11], [2.59, 5.7, 39.91], [0.43, 5.7, 38.71], [1.15, 3.67, 37.5], [0.43, 5.7, 36.3], [2.59, 5.7, 35.09], [0.43, 5.7, 33.89], [2.59, 5.7, 32.69], [0.43, 5.7, 31.48], [2.59, 5.7, 30.28], [1.87, 1.63, 41.11], [4.03, 1.63, 39.91], [1.87, 1.63, 38.71], [2.59, 5.7, 37.5], [1.87, 1.63, 36.3], [4.03, 1.63, 35.09], [1.87, 1.63, 33.89], [4.03, 1.63, 32.69], [1.87, 1.63, 31.48], [4.03, 1.63, 30.28]], "relaxed_positions_A": [[4.31, 0.46, 7.67], [2.15, 1.74, 6.89], [2.16, 3.03, 9.22], [0.0, 4.57, 9.35], [0.0, 0.01, 11.5], [2.16, 1.55, 11.46], [2.16, 3.05, 13.64], [0.0, 4.58, 13.64], [0.0, 0.0, 15.8], [2.16, 1.53, 15.8], [2.16, 3.05, 17.96], [0.0, 4.58, 17.96], [0.0, 0.0, 20.12], [2.16, 1.53, 20.12], [2.16, 3.05, 22.28], [0.0, 4.58, 22.28], [4.32, 6.11, 24.44], [2.17, 1.51, 24.42], [2.15, 3.08, 26.52], [4.32, 4.6, 26.62], [0.31, 5.53, 29.08], [1.98, 1.79, 28.87], [3.31, 3.67, 41.14], [1.15, 3.67, 39.94], [3.31, 3.67, 38.73], [4.03, 1.63, 37.53], [3.31, 3.67, 36.33], [1.15, 3.67, 35.12], [3.31, 3.67, 33.89], [1.15, 3.67, 32.72], [3.31, 3.68, 31.42], [1.17, 3.68, 30.34], [0.43, 5.7, 41.14], [2.59, 5.7, 39.94], [0.43, 5.7, 38.73], [1.15, 3.67, 37.53], [0.43, 5.7, 36.33], [2.59, 5.7, 35.11], [0.42, 5.71, 33.91], [2.58, 5.7, 32.69], [0.41, 5.69, 31.51], [2.53, 5.73, 30.24], [1.87, 1.63, 41.14], [4.03, 1.63, 39.94], [1.87, 1.63, 38.73], [2.59, 5.7, 37.53], [1.87, 1.63, 36.33], [4.03, 1.63, 35.11], [1.88, 1.63, 33.91], [4.05, 1.64, 32.69], [1.9, 1.65, 31.52], [4.09, 1.61, 30.22]], "largest_force_eV_per_A": 0.026}, "run_times": ["structure search with the learned potential PET-MAD and D3 (52 atoms): 75 s on 16 vCPUs (AMD EPYC).", "r²SCAN+rVV10 potentials and edges of a bulk crystal in our DFT code (2 atoms): 4 s on 16 vCPUs (AMD EPYC).", "HSE06 band edges of a bulk crystal in our DFT code (2 atoms): 8 s on 16 vCPUs (AMD EPYC).", "r²SCAN+rVV10 relaxation of a slab in our DFT code, 3 runs (22 to 52 atoms): 35 to 1,040 s each on 16 vCPUs (AMD EPYC, Intel Xeon).", "r²SCAN+rVV10 single point of a slab in our DFT code, 3 runs (22 to 52 atoms): 28 to 538 s each on 16 vCPUs (AMD EPYC, Intel Xeon)."]}